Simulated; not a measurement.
{"formula": "LaPdSbO6", "space_group": "P-31c", "property": "orbital make-up of the electronic states", "method": {"name": "r²SCAN, with Löwdin's projections of the states", "program": "our DFT code", "known_error": "In our tests on 61 crystals, our DFT code and VASP agreed within 0.05 eV on a centre and 1 point on a share nine times in ten, but another choice of orbitals often changes a share by 10 to 60% of itself, and typically moves a centre by 0.1 eV, or by 0.3 for an early metal's d and 0.7 for a metal's p."}, "notes": ["Our DFT code projects the states on free atoms' orbitals, made orthogonal by Löwdin's method, and our own script averages over energy, so counts and shares are approximate.", "A shell's centre is the mean energy of the middle 80% of its filled states, over all its element's atoms, and its marks are the means around their 10% and 90% points. Its count includes its share of the bonds, so a formally empty shell has one too.", "What a shell has below the lowest energy that is counted, as in the 2s bands of N, O and F, is left out, so its count can be short.", "Energies are from the valence-band top, and states are counted down to −12 eV, or −17 for Sb 5s. A shell may have gaps between its marks, so its centre is a mean and needn't be a level. Weight in a distant band can pull a mark far out, and the centre too.", "The shares of the highest filled and the lowest empty state are means over any states that are degenerate with them. Those within 0.3 eV can differ, since a flatter band nearby can outweigh that state.", "The rest of the states lies in shells that aren't named, such as most elements' outer s, or in no orbital, as between the atoms. Most metals' empty p shells aren't projected on, so their neighbours' counts and shares take in part of that weight.", "The d shell of La is wide enough to take in part of the neighbours' states, so its weight in the filled states can be too high.", "The f shell of La is empty in the free atom, so its count is mixed in from other states, and its weight in the filled states depends much on the projection.", "These states are calculated without spin–orbit coupling, which would split Sb 5p.", "The remaining notes are on the crystal's structure and ground state.", "In our tests on compounds of Rh, Ir, Pd, Pt or Au with oxygen or a halogen, the gap in r²SCAN was typically 30 to 50% narrower than HSE06's, which may itself be too wide."], "values": {"filled_shells": {"La 5d": {"electrons_per_atom": 1.0, "centre_eV": -2.89, "lower_mark_eV": -5.5, "upper_mark_eV": -0.8}, "La 4f": {"electrons_per_atom": 0.2, "centre_eV": -1.81, "lower_mark_eV": -4.5, "upper_mark_eV": -0.3}, "Pd 4d": {"electrons_per_atom": 7.8, "centre_eV": -3.37, "lower_mark_eV": -5.6, "upper_mark_eV": -0.3}, "Sb 5s": {"electrons_per_atom": 0.7, "centre_eV": -7.59, "lower_mark_eV": -8.1, "upper_mark_eV": -4.5}, "Sb 5p": {"electrons_per_atom": 1.0, "centre_eV": -4.48, "lower_mark_eV": -5.7, "upper_mark_eV": -2.0}, "O 2p": {"electrons_per_atom": 4.9, "centre_eV": -2.46, "lower_mark_eV": -5.4, "upper_mark_eV": -0.5}}, "shares_within_0.3_eV_of_the_valence_band_top_percent": {"O 2p": 67, "Pd 4d": 29, "La 5d": 1, "La 4f": 1, "the rest": 2}, "shares_within_0.3_eV_of_the_conduction_band_bottom_percent": {"Pd 4d": 42, "O 2p": 42, "La 5d": 5, "Sb 5p": 1, "La 4f": 1, "the rest": 8}, "shares_of_the_highest_filled_state_percent": {"O 2p": 70, "Pd 4d": 27, "La 5d": 1, "the rest": 1}, "shares_of_the_lowest_empty_state_percent": {"Pd 4d": 43, "O 2p": 38, "La 5d": 7, "Sb 5p": 2, "La 4f": 1, "the rest": 10}}, "structure": {"cell": {"a": 5.232, "c": 10.473}, "sites": [["La", "2b", 0, 0, 0], ["Pd", "2c", "1/3", "2/3", 0.25], ["Sb", "2d", "2/3", "1/3", 0.25], ["O", "12i", 0.0012, 0.3673, 0.6446]], "relaxed_in": "r²SCAN", "starting_structure": "a guess, made by putting other elements into another crystal's structure, and relaxing or resizing it with learned potentials"}, "ground_state": {"method": "r²SCAN", "program": "our DFT code", "energy_above_hull_meV_per_atom": 0, "magnetic_order": "none"}, "run_times": {"this_property": ["Our DFT code, r²SCAN single point with density of states (18 atoms, 108 k-points, 864-point k-mesh for the density of states): 18 s on 16 vCPUs (AMD EPYC)."]}}